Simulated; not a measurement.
{"formula": "Cu6TaVTe8", "space_group": "P-4m2", "property": "effective masses", "method": {"name": "r²SCAN+rVV10 without spin–orbit coupling or phonons, as the bare bands' conductivity masses, averaged over each edge's carriers at 300 K", "program": "The DFT code and BoltzTraP2 26.3.1", "known_error": "In our tests against HSE06 with spin–orbit coupling, r²SCAN's mean masses were 8% off for the electrons of 12 semiconductors and 13% off for the holes of nine, which were mostly too light."}, "notes": ["A carrier's mass is the harmonic mean over directions.", "The distance to the next band is the least at one k-point, among the states within 0.1 eV of the edge.", "Spin–orbit coupling on its heavy atoms can change the masses markedly.", "Spin–orbit coupling splits a degenerate valence top, and can make the holes' density-of-states mass lighter.", "The calculated cell is nearly 8 copies of a smaller one. That folds the bands, so the next band can be the same one, brought from another wavevector.", "The remaining notes are on the crystal's structure and ground state.", "r²SCAN+rVV10 puts Cu's and Ag's filled d levels too high, so such a compound's gap is typically 0.6 to 1.1 eV too narrow, and can close."], "values": {"electron_mass_mₑ": 1.4, "electron_masses_by_direction_mₑ": {"in the ab plane": 1.5, "along c": 1.3}, "electron_density_of_states_mass_mₑ": 1.4, "effective_density_of_conduction_states_at_300_K_per_cm3": 4.1e+19, "distance_to_the_next_conduction_band_eV": 0.03, "hole_mass_mₑ": 0.56, "hole_masses_by_direction_mₑ": {"in the ab plane": 0.57, "along c": 0.54}, "hole_density_of_states_mass_mₑ": 1.2, "effective_density_of_valence_states_at_300_K_per_cm3": 3.2e+19, "distance_to_the_next_valence_band_eV": 0.0}, "structure": {"cell": {"a": 8.306, "c": 5.872}, "sites": [["Cu", "1a", 0, 0, 0], ["Cu", "1b", 0.5, 0.5, 0], ["Cu", "4i", 0.2504, 0.2504, 0.5], ["Ta", "1c", 0.5, 0.5, 0.5], ["V", "1d", 0, 0, 0.5], ["Te", "4j", 0.2516, 0, 0.2486], ["Te", "4k", 0.239, 0.5, 0.2387]], "relaxed_in": "r²SCAN+rVV10", "starting_structure": "a guess, made by putting other elements into another crystal's structure, and relaxing or resizing it with learned potentials"}, "ground_state": {"method": "r²SCAN+rVV10", "program": "dft", "energy_above_hull_meV_per_atom": 0, "magnetic_order": "none"}, "notes_on_the_results": {"notes": ["Three bands meet at the valence top, to within 5 meV."]}, "run_times": {"this_property": ["r²SCAN+rVV10 single point with band energies, 6 runs (16 atoms, 54 k-points): from 14 s (bands at 24 k-points) to 1.8 min (bands at 320 k-points) on 16 vCPUs (AMD EPYC), summing to 5.9 min.", "BoltzTraP2, band interpolation and Boltzmann transport (16 atoms, 9 bands, 389 irreducible k-points): 20 s on 4 vCPUs (AMD EPYC).", "Together these used 95 vCPU-minutes."]}}